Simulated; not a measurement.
{"property": "binding of a point defect to a dislocation", "host": "Ir", "host_structure": "fcc", "dislocation": "1/2⟨110⟩ edge dislocation", "burgers_vector": "1/2⟨110⟩, 2.71 Å long", "line": "⟨112⟩", "glide_plane": "{111}", "defect": "In in place of Ir", "series": ["Substitutes for Ir, and its vacancy, at the 1/2⟨110⟩ edge dislocation in Ir, by defect", "In in place of Ir at the dislocations of Ir, by dislocation", "Substitutional In at the 1/2⟨110⟩ edge dislocation in fcc elements, by host"], "definition": "The defect's energy in the perfect crystal less that at its best place found at the core, each over the same cell without it, so that a positive value means attraction. The defect is defined by the atoms added and removed, and may take any shape.", "cell": "A periodic cell of 744 atoms, 9.4 Å long along the line, has two straight dislocations of opposite sign. Each lies 24 Å from the nearest other, and the cell was strained to cancel its mean normal stresses across the line, which leaves shear stresses of up to 1.7 GPa. Like dislocations repeat every 42 Å on a glide plane, which makes a split or spread core narrower than a lone one. One dislocation takes the defect.", "method": "Plane-wave PAW DFT in our DFT code, at 0 K, with no vibrations or spin–orbit coupling. Every run has a cutoff of 330 eV (the middle of its fade, and below the program's default for many elements), with our DFT code's larger frozen core for Ir, and Gaussian smearing of 0.25 eV. PBEsol relaxed the structures, at its own lattice. The values in r²SCAN and RPBE are single points on those, scaled to each one's own volume. Each supercell's energy follows our DFT code's search for lower electronic states, magnetic ones included. The reference is a perfect supercell of 288 atoms with the same length along the line. Forces are under 0.02 eV/Å, with the atoms over 11 Å across the line from the defect held, on a 1×1×2 k-mesh that is shifted by a quarter step. Half-shifted meshes of 2×2×7 and 3×3×7 in the two cells, run from the same moments with no new search, change PBEsol's binding by -0.06 eV, which is added to each method's value. They also decide between places within 0.08 eV.", "search": "At the core the learned potential PET-MAD made 47 relaxations, from unlike sites and from random leaps. DFT relaxed 5 structures: the lowest of those and some sites picked for their strain or bonding. The perfect crystal was searched likewise, with 1 in DFT.", "known_errors": "This kind of calculation narrowly missed its check against measurements. r²SCAN gave 9 of 13 bindings within a factor of 1.5 (median error 18%), while H in Al, N in Fe, O in Ta and Ag in Al were 36 to 70% too weak. Differences between like cases had 13 of 16 signs right, but a median error of 53%, where 50% was allowed. That covers only the hosts Al, Fe, Ni, Cu, Ag, Ta and W. In a test with embedded-atom potentials, this cell bound a vacancy 16% more strongly in Al and 26% more strongly in Cu than a cell over twice as wide. In 5 DFT repeats, a line at least half as long again changed the binding by 0.015 eV (3%) on average. In 11 random cases, a search twice as wide and from another seed changed none by over 0.03 eV (3%). On nine bindings in Al, Cu, Mo and W, eight of them in smaller cells, r²SCAN in VASP differed by 0.012 eV (2%) on average, and by at most 0.035 eV (9%). On 27 in Al, Nb and Ta it differed by 0.029 eV (4%) on average, and most for Fe, whose moments differed too: by 0.12 eV (14%) in Ta, and by 0.23 eV in Nb, where our DFT code found no binding. In 58 tests of r²SCAN, PBEsol and RPBE on small cells, these settings gave forces within 0.5% of those at 600 eV with the default cores.", "binding_energy_eV": {"PBEsol": 1.24, "r²SCAN": 1.31, "RPBE": 1.23}, "agreement": "All find attraction. They span 0.08 eV, or 6% of their mean size.", "by_place": {"about": "PBEsol's binding at each unlike place that it relaxed, on the relaxations' mesh, plus the finer meshes' change of the best place's binding. So the other rows can be 0.1 eV off.", "columns": ["x from the core's middle (Å)", "y", "the clean site's volume (% over the crystal's)", "nearest atoms", "binding (eV)"], "rows": [[-3.1, 1.3, 8.3, "13 Ir at 2.67–3.33 Å", 1.24], [-4.6, 1.4, 7.9, "13 Ir at 2.68–3.20 Å", 1.1], [-4.1, -0.8, -2.1, "11 Ir at 2.60–2.87 Å", 0.04], [18.2, -0.3, 0.0, "12 Ir at 2.75–2.78 Å", -0.02, "between the dislocations"], [3.7, -3.2, -3.4, "12 Ir at 2.63–2.82 Å", -0.31]]}, "structures_in_PBEsol": {"about": "Of the main states. Atoms are given in Å from the guest, with z along the line, and at the core y normal to {111}. The crystal's nearest neighbours are 2.71 Å apart. A Löwdin charge depends on its basis, and suits only a comparison of the two places.", "clean_core": {"atoms_unlike_the_crystal's_by_common_neighbour_analysis_in_4.69_ang_of_line": {"hcp": 8, "other": 9}}, "at_the_core": {"ang_from_the_core's_middle": 3.4, "side": "away from the extra half-plane (stretched)", "clean_site's_Voronoi_volume_percent_over_the_crystal's": 8.3, "nearest_atoms": "13 Ir at 2.67–3.33 Å", "ang_off_its_site": 0.03, "host_atoms_that_moved_over_0.3_bonds": 0, "Lowdin_charge_e": -0.72, "moment_added_to_the_cell_muB": 0.0, "atoms": ["In 0.00 0.00 0.00", "Ir 0.38 -2.33 -1.25", "Ir -1.54 2.19 0.54", "Ir 1.62 2.12 0.66", "Ir -0.08 2.08 -1.84", "Ir -0.92 -2.34 1.18", "Ir -1.78 -0.03 2.14", "Ir 1.62 -0.02 -2.32", "Ir 1.64 -0.04 2.46", "Ir 1.66 -2.28 1.10", "Ir 3.09 -0.04 0.03", "Ir -1.77 -0.02 -2.62", "Ir -3.16 0.06 -0.28", "Ir -2.18 -2.23 -1.16", "Ir -0.06 2.02 2.89", "Ir 2.93 -2.30 -1.27"]}, "in_the_perfect_crystal": {"nearest_atoms": "12 Ir at 2.75–2.76 Å", "ang_off_its_site": 0.0, "host_atoms_that_moved_over_0.3_bonds": 0, "Lowdin_charge_e": -0.74, "moment_added_to_the_cell_muB": 0.0, "atoms": ["In 0.00 0.00 0.00", "Ir -1.38 0.00 -2.38", "Ir 1.38 0.00 2.38", "Ir 1.38 0.00 -2.39", "Ir -1.38 0.00 2.39", "Ir -1.38 2.25 0.79", "Ir 1.38 -2.25 -0.79", "Ir 0.00 2.25 -1.59", "Ir 0.00 -2.25 1.59", "Ir 1.38 2.25 0.80", "Ir -1.38 -2.25 -0.80", "Ir -2.76 0.00 0.00", "Ir 2.76 0.00 0.00", "Ir 0.00 2.21 3.12", "Ir 0.00 -2.21 -3.12", "Ir 2.70 2.21 -1.56", "Ir -2.70 -2.21 1.56", "Ir -2.70 2.21 -1.56", "Ir 2.70 -2.21 1.56"]}}, "run_times": ["PBEsol relaxation of the host alone in the dipole's cell, with a search for lower electronic states, in our DFT code (744 atoms): 332 s on one H200.", "a search of a defect's sites and shapes, with the learned potential PET-MAD, 2 runs (288 to 744 atoms): 125 to 279 s each on 16 vCPUs (AMD EPYC).", "PBEsol relaxation of the defect in the dipole's cell, with a search for lower electronic states, in our DFT code, 5 runs (744 atoms): 282 to 351 s each on one H100.", "PBEsol single point of the host alone in the dipole's cell, on a finer mesh, in our DFT code (744 atoms): 432 s on one H100.", "PBEsol single point of the defect in the dipole's cell, on a finer mesh, in our DFT code (744 atoms): 692 s on one H100.", "r²SCAN single point of the defect in the dipole's cell, with a search for lower electronic states, in our DFT code (744 atoms): 457 s on one H100.", "r²SCAN single point of the host alone in the dipole's cell, with a search for lower electronic states, in our DFT code (744 atoms): 437 s on one H100.", "RPBE single point of the defect in the dipole's cell, with a search for lower electronic states, in our DFT code (744 atoms): 272 s on one H100.", "RPBE single point of the host alone in the dipole's cell, with a search for lower electronic states, in our DFT code (744 atoms): 259 s on one H100.", "PBEsol relaxation of the host alone in the perfect supercell, with a search for lower electronic states, in our DFT code (288 atoms): 1,248 s on 16 vCPUs (AMD EPYC).", "PBEsol relaxation of the defect in the perfect supercell, with a search for lower electronic states, in our DFT code (288 atoms): 38 s on one H100.", "PBEsol single point of the host alone in the perfect supercell, on a finer mesh, in our DFT code (288 atoms): 49 s on one H200.", "PBEsol single point of the defect in the perfect supercell, on a finer mesh, in our DFT code (288 atoms): 52 s on one H100.", "r²SCAN single point of the defect in the perfect supercell, with a search for lower electronic states, in our DFT code (288 atoms): 55 s on one H100.", "r²SCAN single point of the host alone in the perfect supercell, with a search for lower electronic states, in our DFT code (288 atoms): 2,017 s on 16 vCPUs (AMD EPYC).", "RPBE single point of the defect in the perfect supercell, with a search for lower electronic states, in our DFT code (288 atoms): 32 s on one H100.", "RPBE single point of the host alone in the perfect supercell, with a search for lower electronic states, in our DFT code (288 atoms): 1,355 s on 16 vCPUs (AMD EPYC)."]}